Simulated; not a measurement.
{"material": "P6₃mc CdS(10-10) on I4/mmm Ba₃In₂O₆(001)", "family": "junctions of semiconductors and insulators", "design": {"substrate": "Ba3In2O6", "film": "CdS", "fit": 1}, "method": "One abrupt interface between two stoichiometric slabs in vacuum, at 0 K, with the film strained to the substrate. Indices are on the axes of each space group's standard setting. Each crystal was relaxed beforehand in r²SCAN+rVV10 in VASP. The learned potential PET-MAD ranked its faces and endings, and with D3 chose the arrangement, and but for magnetic metals and some other magnets set the film's thinning and inner displacements and each slab's far face, which DFT holds as they are. r²SCAN+rVV10 in our DFT code (PAW, 480 eV, dipole correction) relaxed up to 6 Å on each side of the interface, and the same atoms of each slab alone, for up to three pairs of endings. The values are those of the pair with the highest work of separation less the cost of its two cuts, which is the potential's less what the bare slabs gain in DFT. Band edges are those of the unstrained bulk crystals in HSE06, plus any spin–orbit shift from r²SCAN in VASP, lined up by the atoms' potentials in each slab's middle, and followed to the interface along any field there.", "check_against_measurements": {"summary": "The valence offsets were compared with published measurements on 103 pairs, whatever face was measured, and the conduction offsets on 40, many of them derived from measured gaps. They were 0.91 and 0.93 eV off (root mean square). Half of the valence offsets were within 0.38 eV, but 19 missed by over 1 eV, and the worst by 3.9 eV. Sorted afterwards, those with a face that is said to be made neutral by a partly filled plane, or with a warning of a field, did no better than predicting no change, and those with a gap of over 6 eV were about 1.2 eV off. The work and the dipole are unchecked. About a fifth of the library was added after this comparison: most of its magnets, ordered alloys and semimetals, every crystal of over 24 atoms, and those with Pr, Nd or a noble gas.", "properties": {"valence offset": {"bar": "missed, with a mean error in a change of 0.92 eV, against a bar of 0.35 and 1.76 for predicting no change", "least_change_taken_as_resolved": "0.95 eV"}, "conduction offset": {"bar": "missed, with a mean error in a change of 0.70 eV, against a bar of 0.35 and 1.42 for predicting no change", "least_change_taken_as_resolved": "0.95 eV"}}}, "known_limit": "Our DFT code often warns that a k-mesh, which is shifted off Γ, lacks the crystal's symmetry. For 107 bulk crystals with that warning, the HSE06 gaps were within 0.1 eV of VASP's. Its effect on the slabs is untested.", "warnings": ["Nothing tests how far the two crystals would react in time, or whether this interface could be grown. Other faces, endings or oxygen contents can give very different values."], "substrate": {"formula": "Ba3In2O6", "space_group": "I4/mmm", "lattice_lengths_A": [4.193, 4.193, 21.545], "face": "(001)", "cells_in_the_ending": 1, "outer_planes_before_relaxing": "O, Ba at 0.3 Å, In at 2.1 Å, O₂ at 2.5 Å", "on_the_relaxed_bare_face": "each element's outermost atom lies at a depth of 0.0 Å for O, 0.3 Å for Ba and 2.1 Å for In", "hse06_gap_eV": 2.12, "r2scan_rvv10_gap_without_spin_orbit_coupling_eV": 1.33, "spin_orbit_coupling_included": true, "bare_ionisation_energy_eV": 5.05, "bare_electron_affinity_eV": 2.94}, "film": {"formula": "CdS", "space_group": "P6_3mc", "lattice_lengths_A": [4.149, 4.149, 6.761], "face": "(10-10)", "cells_in_the_ending": 1, "outer_planes_before_relaxing": "CdS, CdS at 1.2 Å", "on_the_relaxed_bare_face": "each element's outermost atom lies at a depth of 0.0 Å for S and 0.7 Å for Cd", "note": "The lattice lengths are the unstrained crystal's, and the bare levels the strained film's.", "hse06_gap_eV": 2.19, "r2scan_rvv10_gap_without_spin_orbit_coupling_eV": 1.59, "spin_orbit_coupling_included": true, "bare_ionisation_energy_eV": 6.71, "bare_electron_affinity_eV": 4.52}, "fit": "3 cells of CdS(10-10) on 5 of Ba₃In₂O₆(001), with [1-210] along [010], in 87.9 Å² and 237 atoms; the film is strained by +3.4% and +1.1% in the plane and −2.1% along its normal", "values": {"valence_offset_eV": 0.21, "conduction_offset_eV": 0.29, "work_of_separation_J_per_m2": 0.75, "shortest_distance_across_A": 2.2, "interface_dipole_eV": 1.87, "alignment": "staggered (type II), with the lower conduction edge in Ba₃In₂O₆ and the higher valence edge in CdS"}, "standard_errors": {}, "definitions": {"valence_offset_eV": "The film's valence edge less the substrate's.", "conduction_offset_eV": "The film's conduction edge less the substrate's.", "work_of_separation_J_per_m2": "The energy to part the interface into two relaxed slabs, with the film still strained.", "shortest_distance_across_A": "The shortest distance between an atom of the substrate and one of the film.", "interface_dipole_eV": "How far joining raises the film's levels against the substrate's, from where a common vacuum level puts them."}, "search": ["the learned potential PET-MAD, with D3's dispersion, relaxed 32 placings, and has a work of separation of 0.77 J/m² for this one", "Ba₃In₂O₆ ends, before relaxing and in one cell of its face, in O, Ba at 0.3 Å, In at 2.1 Å, O₂ at 2.5 Å", "CdS ends, before relaxing and in one cell of its face, in CdS, CdS at 1.2 Å"], "other_endings": [], "bonding": "shortest distance across 2.20 Å (Cd–O, the film's atom first); contacts within 1.17 times their covalent radii and 0.7 Å of both atoms' shortest: Cd–O 3.4 per nm² at 2.20–2.21 Å, S–Ba 9.1 per nm² at 3.37–3.58 Å, Cd–Ba 4.6 per nm² at 3.87–4.14 Å", "structure": {"cell_A": [[4.193, 0.0, 0.0], [0.0, 20.964, 0.0], [0.0, 0.0, 64.8]], "symbols": "O Ba In O O Ba O O In Ba O O Ba In O O Ba O O In Ba O O Ba In O O Ba O O In Ba O O Ba In O O Ba O O In Ba O O Ba In O O Ba O O In Ba O O Ba In O O Ba O O In Ba O O Ba In O O Ba O O In Ba O O Ba In O O Ba O O In Ba O O Ba In O O Ba O O In Ba O O Ba In O O Ba O O In Ba O O Ba In O O Ba O O In Ba O O Ba In O O Ba O O In Ba O O Ba In O O Ba O O In Ba O O Ba In O O Ba O O In Ba O O Ba In O O Ba O O In Ba O Cd S Cd S Cd S Cd S Cd S Cd S Cd S Cd S Cd S Cd S Cd S Cd S Cd S Cd S Cd S Cd S Cd S Cd S Cd S Cd S Cd S Cd S Cd S Cd S Cd S Cd S Cd S Cd S Cd S Cd S Cd S Cd S Cd S Cd S Cd S Cd S", "substrate_atoms": 165, "positions_from_the_learned_potential_A": [[2.09, 2.1, 6.85], [0.0, 20.96, 7.17], [2.1, 2.1, 8.91], [2.1, 0.0, 9.31], [4.19, 2.1, 9.3], [4.19, 20.96, 11.11], [2.1, 0.0, 12.93], [0.0, 2.1, 12.93], [2.1, 2.1, 13.32], [0.0, 0.0, 15.07], [2.1, 2.1, 15.4], [0.0, 0.0, 17.61], [2.1, 2.1, 17.95], [4.19, 4.19, 19.69], [0.0, 2.1, 20.09], [2.1, 0.0, 20.09], [2.1, 2.1, 21.89], [0.0, 2.1, 23.7], [2.1, 0.0, 23.7], [0.0, 0.0, 24.09], [2.1, 2.1, 25.84], [4.19, 4.19, 26.18], [2.1, 2.1, 28.38], [0.0, 0.0, 28.72], [2.1, 2.1, 30.47], [2.1, 0.0, 30.86], [0.0, 2.1, 30.86], [0.0, 20.92, 32.66], [2.1, 20.91, 34.43], [0.0, 2.06, 34.34], [2.1, 2.07, 34.68], [4.19, 3.9, 36.56], [2.1, 2.0, 36.73], [2.09, 6.29, 6.85], [0.0, 4.19, 7.17], [2.1, 6.29, 8.91], [2.1, 4.19, 9.31], [4.19, 6.29, 9.3], [4.19, 4.19, 11.11], [2.1, 4.19, 12.93], [0.0, 6.29, 12.93], [2.1, 6.29, 13.32], [0.0, 4.19, 15.07], [2.1, 6.29, 15.4], [0.0, 4.19, 17.61], [2.1, 6.29, 17.95], [4.19, 8.39, 19.69], [0.0, 6.29, 20.09], [2.1, 4.19, 20.09], [2.1, 6.29, 21.89], [0.0, 6.29, 23.7], [2.1, 4.19, 23.7], [0.0, 4.19, 24.09], [2.1, 6.29, 25.84], [4.19, 8.39, 26.18], [2.1, 6.29, 28.38], [0.0, 4.19, 28.72], [2.1, 6.29, 30.47], [2.1, 4.19, 30.86], [0.0, 6.29, 30.86], [4.19, 4.22, 32.64], [2.1, 4.19, 34.31], [4.19, 6.33, 34.65], [2.1, 6.19, 35.07], [0.0, 8.58, 36.79], [2.1, 5.49, 37.04], [2.09, 10.49, 6.85], [0.0, 8.38, 7.17], [2.1, 10.48, 8.91], [2.1, 8.39, 9.31], [4.19, 10.48, 9.3], [4.19, 8.38, 11.11], [2.1, 8.39, 12.93], [0.0, 10.48, 12.93], [2.1, 10.48, 13.32], [0.0, 8.39, 15.07], [2.1, 10.48, 15.4], [0.0, 8.39, 17.61], [2.1, 10.48, 17.95], [4.19, 12.58, 19.69], [0.0, 10.48, 20.09], [2.1, 8.39, 20.09], [2.1, 10.48, 21.89], [0.0, 10.48, 23.7], [2.1, 8.39, 23.7], [0.0, 8.39, 24.09], [2.1, 10.48, 25.84], [4.19, 12.58, 26.18], [2.1, 10.48, 28.38], [0.0, 8.39, 28.72], [2.1, 10.48, 30.47], [2.1, 8.39, 30.86], [0.0, 10.48, 30.86], [0.0, 8.36, 32.76], [2.1, 8.38, 34.93], [0.0, 10.43, 34.58], [2.1, 10.58, 35.01], [4.19, 13.03, 36.7], [2.1, 10.69, 37.09], [2.09, 14.68, 6.85], [0.0, 12.58, 7.17], [2.1, 14.68, 8.91], [2.1, 12.58, 9.31], [4.19, 14.67, 9.3], [4.19, 12.58, 11.11], [2.1, 12.58, 12.93], [0.0, 14.67, 12.93], [2.1, 14.67, 13.32], [0.0, 12.58, 15.07], [2.1, 14.67, 15.4], [0.0, 12.58, 17.61], [2.1, 14.67, 17.95], [4.19, 16.77, 19.69], [0.0, 14.67, 20.09], [2.1, 12.58, 20.09], [2.1, 14.67, 21.89], [0.0, 14.67, 23.7], [2.1, 12.58, 23.7], [0.0, 12.58, 24.09], [2.1, 14.67, 25.84], [4.19, 16.77, 26.18], [2.1, 14.67, 28.38], [0.0, 12.58, 28.72], [2.1, 14.67, 30.47], [2.1, 12.58, 30.86], [0.0, 14.67, 30.86], [4.19, 12.55, 32.66], [2.1, 12.61, 34.47], [4.19, 14.69, 34.32], [2.09, 14.77, 34.63], [0.0, 16.76, 36.65], [2.08, 14.87, 36.66], [2.09, 18.87, 6.85], [0.0, 16.77, 7.17], [2.1, 18.87, 8.91], [2.1, 16.77, 9.31], [4.19, 18.87, 9.3], [4.19, 16.77, 11.11], [2.1, 16.77, 12.93], [0.0, 18.87, 12.93], [2.1, 18.87, 13.32], [0.0, 16.77, 15.07], [2.1, 18.87, 15.4], [0.0, 16.77, 17.61], [2.1, 18.87, 17.95], [4.19, 20.96, 19.69], [0.0, 18.87, 20.09], [2.1, 16.77, 20.09], [2.1, 18.87, 21.89], [0.0, 18.87, 23.7], [2.1, 16.77, 23.7], [0.0, 16.77, 24.09], [2.1, 18.87, 25.84], [4.19, 20.96, 26.18], [2.1, 18.87, 28.38], [0.0, 16.77, 28.72], [2.1, 18.87, 30.47], [2.1, 16.77, 30.86], [0.0, 18.87, 30.86], [4.19, 16.83, 32.62], [2.09, 16.87, 34.28], [4.19, 18.89, 34.73], [2.1, 18.86, 34.96], [0.01, 0.15, 36.67], [2.09, 18.57, 37.05], [2.11, 8.59, 57.27], [2.11, 3.92, 57.95], [0.02, 4.67, 56.8], [0.02, 7.3, 56.72], [0.01, 8.17, 54.29], [0.02, 3.75, 54.36], [2.11, 4.62, 53.21], [2.11, 7.21, 53.23], [2.11, 8.12, 50.85], [2.11, 3.72, 50.83], [0.02, 4.62, 49.69], [0.01, 7.21, 49.71], [0.01, 8.12, 47.33], [0.02, 3.72, 47.31], [2.11, 4.62, 46.17], [2.11, 7.21, 46.19], [2.11, 8.12, 43.81], [2.11, 3.72, 43.8], [0.01, 4.52, 42.58], [0.01, 7.08, 42.85], [0.01, 8.18, 40.64], [0.01, 3.92, 40.07], [2.1, 5.25, 39.22], [2.11, 7.74, 39.31], [2.11, 1.6, 57.27], [2.11, 17.89, 57.95], [0.02, 18.64, 56.8], [0.02, 0.31, 56.72], [0.01, 1.18, 54.29], [0.02, 17.73, 54.36], [2.11, 18.6, 53.21], [2.11, 0.23, 53.23], [2.11, 1.13, 50.85], [2.11, 17.7, 50.83], [0.02, 18.6, 49.69], [0.01, 0.23, 49.71], [0.01, 1.13, 47.33], [0.02, 17.7, 47.31], [2.11, 18.6, 46.17], [2.11, 0.23, 46.19], [2.11, 1.13, 43.81], [2.11, 17.7, 43.8], [0.02, 18.54, 42.56], [0.01, 0.21, 42.71], [0.01, 1.26, 40.38], [0.01, 17.51, 40.16], [2.1, 18.73, 39.25], [2.11, 0.27, 39.37], [2.11, 15.57, 57.27], [2.11, 10.9, 57.95], [0.02, 11.65, 56.8], [0.02, 14.29, 56.72], [0.01, 15.16, 54.29], [0.02, 10.74, 54.36], [2.11, 11.61, 53.21], [2.11, 14.2, 53.23], [2.11, 15.11, 50.85], [2.11, 10.71, 50.83], [0.02, 11.61, 49.69], [0.01, 14.2, 49.71], [0.01, 15.11, 47.33], [0.02, 10.71, 47.31], [2.11, 11.61, 46.17], [2.11, 14.2, 46.19], [2.11, 15.11, 43.81], [2.11, 10.71, 43.8], [0.02, 11.7, 42.73], [0.02, 14.22, 42.77], [0.03, 14.85, 40.31], [0.01, 10.69, 40.41], [2.11, 11.26, 39.2], [2.12, 13.81, 39.4]], "relaxed_positions_A": [[2.09, 2.1, 6.85], [0.0, 20.96, 7.17], [2.1, 2.1, 8.91], [2.1, 0.0, 9.31], [4.19, 2.1, 9.3], [4.19, 20.96, 11.11], [2.1, 0.0, 12.93], [0.0, 2.1, 12.93], [2.1, 2.1, 13.32], [0.0, 0.0, 15.07], [2.1, 2.1, 15.4], [0.0, 0.0, 17.61], [2.1, 2.1, 17.95], [4.19, 4.19, 19.69], [0.0, 2.1, 20.09], [2.1, 0.0, 20.09], [2.1, 2.1, 21.89], [0.0, 2.1, 23.7], [2.1, 0.0, 23.7], [0.0, 0.0, 24.09], [2.1, 2.1, 25.84], [4.19, 4.19, 26.18], [2.1, 2.1, 28.38], [0.0, 0.0, 28.72], [2.1, 2.1, 30.47], [2.1, 0.0, 30.86], [0.0, 2.1, 30.86], [0.0, 20.91, 32.67], [2.1, 20.91, 34.41], [0.0, 2.06, 34.33], [2.1, 2.07, 34.67], [4.19, 3.9, 36.57], [2.1, 2.01, 36.71], [2.09, 6.29, 6.85], [0.0, 4.19, 7.17], [2.1, 6.29, 8.91], [2.1, 4.19, 9.31], [4.19, 6.29, 9.3], [4.19, 4.19, 11.11], [2.1, 4.19, 12.93], [0.0, 6.29, 12.93], [2.1, 6.29, 13.32], [0.0, 4.19, 15.07], [2.1, 6.29, 15.4], [0.0, 4.19, 17.61], [2.1, 6.29, 17.95], [4.19, 8.39, 19.69], [0.0, 6.29, 20.09], [2.1, 4.19, 20.09], [2.1, 6.29, 21.89], [0.0, 6.29, 23.7], [2.1, 4.19, 23.7], [0.0, 4.19, 24.09], [2.1, 6.29, 25.84], [4.19, 8.39, 26.18], [2.1, 6.29, 28.38], [0.0, 4.19, 28.72], [2.1, 6.29, 30.47], [2.1, 4.19, 30.86], [0.0, 6.29, 30.86], [4.19, 4.22, 32.64], [2.1, 4.19, 34.3], [4.19, 6.34, 34.64], [2.1, 6.19, 35.07], [0.0, 8.57, 36.78], [2.1, 5.48, 37.02], [2.09, 10.49, 6.85], [0.0, 8.38, 7.17], [2.1, 10.48, 8.91], [2.1, 8.39, 9.31], [4.19, 10.48, 9.3], [4.19, 8.38, 11.11], [2.1, 8.39, 12.93], [0.0, 10.48, 12.93], [2.1, 10.48, 13.32], [0.0, 8.39, 15.07], [2.1, 10.48, 15.4], [0.0, 8.39, 17.61], [2.1, 10.48, 17.95], [4.19, 12.58, 19.69], [0.0, 10.48, 20.09], [2.1, 8.39, 20.09], [2.1, 10.48, 21.89], [0.0, 10.48, 23.7], [2.1, 8.39, 23.7], [0.0, 8.39, 24.09], [2.1, 10.48, 25.84], [4.19, 12.58, 26.18], [2.1, 10.48, 28.38], [0.0, 8.39, 28.72], [2.1, 10.48, 30.47], [2.1, 8.39, 30.86], [0.0, 10.48, 30.86], [0.0, 8.36, 32.77], [2.1, 8.38, 34.93], [0.0, 10.43, 34.57], [2.1, 10.58, 35.0], [4.19, 13.01, 36.69], [2.1, 10.71, 37.08], [2.09, 14.68, 6.85], [0.0, 12.58, 7.17], [2.1, 14.68, 8.91], [2.1, 12.58, 9.31], [4.19, 14.67, 9.3], [4.19, 12.58, 11.11], [2.1, 12.58, 12.93], [0.0, 14.67, 12.93], [2.1, 14.67, 13.32], [0.0, 12.58, 15.07], [2.1, 14.67, 15.4], [0.0, 12.58, 17.61], [2.1, 14.67, 17.95], [4.19, 16.77, 19.69], [0.0, 14.67, 20.09], [2.1, 12.58, 20.09], [2.1, 14.67, 21.89], [0.0, 14.67, 23.7], [2.1, 12.58, 23.7], [0.0, 12.58, 24.09], [2.1, 14.67, 25.84], [4.19, 16.77, 26.18], [2.1, 14.67, 28.38], [0.0, 12.58, 28.72], [2.1, 14.67, 30.47], [2.1, 12.58, 30.86], [0.0, 14.67, 30.86], [4.19, 12.55, 32.66], [2.1, 12.61, 34.45], [4.19, 14.69, 34.31], [2.09, 14.77, 34.62], [0.0, 16.76, 36.66], [2.09, 14.87, 36.64], [2.09, 18.87, 6.85], [0.0, 16.77, 7.17], [2.1, 18.87, 8.91], [2.1, 16.77, 9.31], [4.19, 18.87, 9.3], [4.19, 16.77, 11.11], [2.1, 16.77, 12.93], [0.0, 18.87, 12.93], [2.1, 18.87, 13.32], [0.0, 16.77, 15.07], [2.1, 18.87, 15.4], [0.0, 16.77, 17.61], [2.1, 18.87, 17.95], [4.19, 20.96, 19.69], [0.0, 18.87, 20.09], [2.1, 16.77, 20.09], [2.1, 18.87, 21.89], [0.0, 18.87, 23.7], [2.1, 16.77, 23.7], [0.0, 16.77, 24.09], [2.1, 18.87, 25.84], [4.19, 20.96, 26.18], [2.1, 18.87, 28.38], [0.0, 16.77, 28.72], [2.1, 18.87, 30.47], [2.1, 16.77, 30.86], [0.0, 18.87, 30.86], [4.19, 16.83, 32.63], [2.1, 16.87, 34.26], [4.19, 18.89, 34.73], [2.1, 18.86, 34.95], [0.01, 0.14, 36.67], [2.09, 18.58, 37.04], [2.11, 8.59, 57.27], [2.11, 3.92, 57.96], [0.02, 4.67, 56.8], [0.01, 7.3, 56.73], [0.01, 8.18, 54.3], [0.01, 3.75, 54.36], [2.11, 4.63, 53.22], [2.11, 7.22, 53.23], [2.11, 8.12, 50.85], [2.11, 3.73, 50.84], [0.01, 4.63, 49.7], [0.01, 7.22, 49.72], [0.01, 8.12, 47.34], [0.01, 3.73, 47.32], [2.11, 4.63, 46.18], [2.11, 7.22, 46.2], [2.11, 8.12, 43.82], [2.11, 3.73, 43.8], [0.01, 4.53, 42.59], [0.01, 7.09, 42.85], [0.01, 8.18, 40.64], [0.01, 3.92, 40.07], [2.1, 5.23, 39.21], [2.11, 7.72, 39.29], [2.11, 1.6, 57.27], [2.11, 17.9, 57.96], [0.02, 18.65, 56.8], [0.01, 0.32, 56.73], [0.01, 1.19, 54.3], [0.01, 17.73, 54.36], [2.11, 18.6, 53.22], [2.11, 0.23, 53.23], [2.11, 1.13, 50.85], [2.11, 17.7, 50.84], [0.01, 18.6, 49.7], [0.01, 0.23, 49.72], [0.01, 1.13, 47.34], [0.01, 17.7, 47.32], [2.11, 18.6, 46.18], [2.11, 0.23, 46.2], [2.11, 1.13, 43.82], [2.11, 17.7, 43.8], [0.01, 18.56, 42.58], [0.01, 0.21, 42.71], [0.01, 1.25, 40.38], [0.01, 17.52, 40.16], [2.1, 18.72, 39.24], [2.11, 0.26, 39.34], [2.11, 15.58, 57.27], [2.11, 10.91, 57.96], [0.02, 11.66, 56.8], [0.01, 14.29, 56.73], [0.01, 15.16, 54.3], [0.01, 10.74, 54.36], [2.11, 11.62, 53.22], [2.11, 14.21, 53.23], [2.11, 15.11, 50.85], [2.11, 10.71, 50.84], [0.01, 11.62, 49.7], [0.01, 14.21, 49.72], [0.01, 15.11, 47.34], [0.01, 10.71, 47.32], [2.11, 11.62, 46.18], [2.11, 14.21, 46.2], [2.11, 15.11, 43.82], [2.11, 10.71, 43.8], [0.01, 11.7, 42.74], [0.01, 14.22, 42.78], [0.02, 14.86, 40.33], [0.01, 10.68, 40.41], [2.11, 11.27, 39.21], [2.12, 13.82, 39.4]], "largest_force_eV_per_A": 0.05}, "run_times": ["structure search with the learned potential PET-MAD and D3 (237 atoms): 369 s on 16 vCPUs (AMD EPYC).", "r²SCAN+rVV10 potentials and edges of a bulk crystal in our DFT code, 2 runs (4 to 11 atoms): 5 to 12 s each on 16 vCPUs (AMD EPYC, Intel Xeon).", "HSE06 band edges of a bulk crystal in our DFT code, 2 runs (4 to 11 atoms): 8 to 23 s each on 16 vCPUs (AMD EPYC, Intel Xeon).", "r²SCAN+rVV10 relaxation of a slab in our DFT code (237 atoms): 753 s on 60 vCPUs (Intel Xeon).", "r²SCAN+rVV10 single point of a slab in our DFT code (237 atoms): 379 s on 60 vCPUs (AMD EPYC).", "r²SCAN+rVV10 relaxation of a slab in our DFT code, 2 runs (72 to 165 atoms): 67 to 452 s each on 16 vCPUs (Intel Xeon).", "r²SCAN+rVV10 single point of a slab in our DFT code, 2 runs (72 to 165 atoms): 222 to 224 s each on 16 vCPUs (Intel Xeon)."]}